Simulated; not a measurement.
{"formula": "Cs2Hg3Br8", "space_group": "Cm", "property": "orbital make-up of the electronic states", "method": {"name": "r²SCAN+rVV10, with Löwdin's projections of the states", "program": "our DFT code", "known_error": "In our tests on 61 crystals, our DFT code and VASP agreed within 0.05 eV on a centre and 1 point on a share nine times in ten, but another choice of orbitals often changes a share by 10 to 60% of itself, and typically moves a centre by 0.1 eV, or by 0.3 for an early metal's d and 0.7 for a metal's p."}, "notes": ["Our DFT code projects the states on free atoms' orbitals, made orthogonal by Löwdin's method, and our own script averages over energy, so counts and shares are approximate.", "A shell's centre is the mean energy of the middle 80% of its filled states, over all its element's atoms, and its marks are the means around their 10% and 90% points. Its count includes its share of the bonds, so a formally empty shell has one too.", "Energies are from the valence-band top, and states are counted down to −17 eV. A shell may have gaps between its marks, so its centre is a mean and needn't be a level. Weight in a distant band can pull a mark far out, and the centre too.", "The shares of the highest filled and the lowest empty state are means over any states that are degenerate with them. Those within 0.3 eV can differ, since a flatter band nearby can outweigh that state.", "The empty d shell of Cs isn't projected on, so the other atoms' shares take in part of that weight.", "These states are calculated without spin–orbit coupling, which would split Br 4p, Cs 5p and Hg 5d.", "The remaining notes are on the crystal's structure and ground state.", "The gap of a halide in r²SCAN+rVV10 is typically 25 to 35% too narrow, by our tests.", "With spin–orbit coupling a gap in r²SCAN+rVV10 is usually too narrow, so it needn't be nearer the real one than the gap without."], "caution": "Some of these results are doubtful; see the notes after them.", "values": {"filled_shells": {"Cs 5p": {"electrons_per_atom": 6.0, "centre_eV": -6.61, "lower_mark_eV": -6.7, "upper_mark_eV": -6.4}, "Hg 5d": {"electrons_per_atom": 10.0, "centre_eV": -5.59, "lower_mark_eV": -5.9, "upper_mark_eV": -4.3}, "Br 4p": {"electrons_per_atom": 5.6, "centre_eV": -1.24, "lower_mark_eV": -3.7, "upper_mark_eV": -0.3}}, "shares_within_0.3_eV_of_the_valence_band_top_percent": {"Br 4p": 93, "Hg 5d": 5, "the rest": 2}, "shares_within_0.3_eV_of_the_conduction_band_bottom_percent": {"Br 4p": 36, "Hg 5d": 1, "the rest": 63}, "shares_of_the_highest_filled_state_percent": {"Br 4p": 93, "Hg 5d": 6, "the rest": 2}, "shares_of_the_lowest_empty_state_percent": {"Br 4p": 33, "Hg 5d": 1, "the rest": 66}}, "structure": {"cell": {"a": 6.766, "b": 20.751, "c": 7.149, "beta": 108.52}, "sites": [["Cs", "4b", 0, 0.1301, 0], ["Hg", "2a", 0.2024, 0, 0.5562], ["Hg", "4b", 0.386, 0.1921, 0.6294], ["Br", "2a", 0.3436, 0, 0.9251], ["Br", "2a", 0.8725, 0, 0.2711], ["Br", "4b", 0.4663, 0.0925, 0.4478], ["Br", "4b", 0.4555, 0.3084, 0.492], ["Br", "4b", 0.5036, 0.1955, 1.0069]], "relaxed_in": "r²SCAN+rVV10", "starting_structure": "a guess, made by putting other elements into another crystal's structure, and relaxing or resizing it with learned potentials"}, "ground_state": {"method": "r²SCAN+rVV10", "program": "our DFT code", "energy_above_hull_meV_per_atom": 30, "magnetic_order": "none"}, "notes_on_the_results": {"notes": ["The highest energy at which Cs 5p holds most of the states is −6.50 eV, and the next band begins 0.40 eV above that.", "The rest of the states lies in shells that aren't named, such as most elements' outer s, or in no orbital, as between the atoms. At the conduction-band bottom it is so large that the named shells are a poor description. Most metals' empty p shells aren't projected on, so their neighbours' counts and shares take in part of that weight.", "The remaining notes are on the crystal's structure and ground state.", "The crystal's relaxation moved far from the starting structure."]}, "run_times": {"this_property": ["Our DFT code, r²SCAN+rVV10 single point with density of states (13 atoms, 4×4×4 k-mesh, 648-point k-mesh for the density of states): 1.9 min on 16 vCPUs (Intel Xeon)."]}}